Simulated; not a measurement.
{"property": "nucleation of a metal on a surface: a small cluster, flat against heaped", "metal": "Ru", "atoms": 6, "substrate": "hydroxylated α-Al₂O₃(0001), with 15.3 bridging OH per nm²", "series": ["Ru clusters on hydroxylated α-Al₂O₃(0001), with 15.3 bridging OH per nm², by the number of atoms", "Clusters of 6 atoms on hydroxylated α-Al₂O₃(0001), with 15.3 bridging OH per nm², by the metal", "Clusters of 6 Ru atoms, by the substrate"], "slab": "The slab was cut from the bulk crystal, with 4 Al–O₃–Al layers, of which the lowest is held. Each outer Al was replaced by three H. Its back is bare and relaxed. Its cell has 154 atoms.", "method": "Plane-wave PAW DFT, with a dipole correction, a 2×2 k-mesh and 0.03 eV of Gaussian smearing, from which the energies are extrapolated to none. r²SCAN+rVV10 (cutoff 570 eV) chose the structures. PBEsol (510 eV) and rev-vdW-DF2 (510 eV) relaxed those again wherever they give a value, with no wider search. All are on r²SCAN+rVV10's lattice. HSE06+D3(BJ) (510 eV) gives single points on r²SCAN+rVV10's structures. In the DFT code each final energy had a search for lower electronic states with collinear spins, which doesn't try every magnetic order. There is no spin–orbit, zero-point or thermal term, and no vibrations were calculated. The free atom is in each method's lowest state, which needn't be the real atom's.", "search": "The learned potentials PET-MAD-S v1.6.0 and PET-OMat-S v1.0.0 (with D3) and a third one relaxed 586 random, grown and altered starts, and any that split or came within 4.3 Å of its periodic image was dropped. r²SCAN+rVV10 at 450 eV on a 1×1 k-mesh shifted off Γ began to relax 18 of their low structures, and went on with 5, of which 2 had the full settings. A potential also chose some of the relaxations' steps, but every structure here ends on DFT's own forces (at most 0.06 eV/Å, or 0.08 in the other relaxed methods).", "definitions": "A cluster is heaped if an atom sits on top of others, or stands over 1.2 Å above one and clearly further from the slab, so an upright one counts. Any other is called flat, and can be tilted, puckered or even three-dimensional. Either may be a saddle. One under which a bond of the slab has parted counts apart, as reacted. Reactions, alloying and defects weren't searched for. But for their difference, the energies are of the lower of flat and heaped, and a positive binding is a gain.", "known_errors": "This method missed our own marks against measurements. In r²SCAN+rVV10, dimers' binding on metals had a median error of 47% (0.09 eV; always guessing the measured median gives 34%), too strong in 6 of 14, with the right sign in 10 of 11 changes over 0.1 eV. Lone atoms' binding, nearly all on metals, had a median error of 26% (0.53 eV; always guessing the measured median gives 15%), too strong in 21 of 26, with the right sign in 48 of 62 changes over 0.1 eV. Whether the flat cluster of six is the lower gave the observed wetting in 50 of 59 pairs, and wrongly said 'wets' in 9 and 'does not wet' in 0, while guessing that metals alone are wetted gets 50. No nitride, silica or passivated face was among these. A search of twice the effort from another seed, on 25 random pairs of this sort, ended over 0.1 eV lower for 8 of 129 structures and as much higher for 1 (by at most 1.2 eV, or 11% of that one's binding against free atoms). It found 6 forms that the first hadn't, and missed 3. With a denser mesh (and a metal one layer thicker) or a wider sheet, the binding per atom of 12 clusters of four against free atoms moved by at most 0.09 eV (2%). Heaped less flat moved by at most 0.11 eV (10% of its mean size), but for one case whose new search missed the lowest heap, by 2.0 eV.", "doubts": ["Some of these results are doubtful; see the notes after them."], "energies_eV": {"binding per atom, against lone adatoms": {"r²SCAN+rVV10": 2.71, "PBEsol": 3.81, "rev-vdW-DF2": 3.47, "HSE06+D3(BJ)": 2.15}, "binding of the last atom, against a lone adatom": {"r²SCAN+rVV10": 4.29, "PBEsol": 5.41, "rev-vdW-DF2": 5.03}, "energy per atom over the bulk metal": {"r²SCAN+rVV10": 2.96, "PBEsol": 3.04, "rev-vdW-DF2": 2.86}, "binding per atom, against free atoms": {"r²SCAN+rVV10": 3.71, "PBEsol": 4.73, "rev-vdW-DF2": 4.3, "HSE06+D3(BJ)": 3.04}, "binding against two clusters, of 4 and 2 atoms": {"r²SCAN+rVV10": 5.13, "PBEsol": 6.03, "rev-vdW-DF2": 5.48, "HSE06+D3(BJ)": 4.14}, "binding against two clusters, of 3 and 3 atoms": {"r²SCAN+rVV10": 5.28, "PBEsol": 7.61, "rev-vdW-DF2": 6.95}}, "agreement_on_the_sign": {"binding per atom, against lone adatoms": "all 4 methods agree"}, "forms_not_found": {"flat": "Of the flat structures that r²SCAN+rVV10 followed, 7 became heaped."}, "structures_in_r²SCAN+rVV10": {"surface_cell_ang": [[12.58, 0.0], [-6.29, 10.89]], "heaped": {"shape": "three-dimensional", "raised_atoms": 4, "distances_between_neighbours_ang": [2.23, 2.24, 2.27, 2.32, 2.34, 2.35, 2.36, 2.37, 2.4, 3.22, 3.24, 3.25, 3.26, 3.28, 3.28], "each_atom's_nearest_in_the_slab_ang": ["H 2.92, H 3.13", "H 2.94", "H 3.91", "O 2.24", "H 3.96", "O 2.19, O 2.51, H 2.51"], "heights_over_the_clean_slab's_highest_atom_but_H_ang": [3.42, 3.66, 4.12, 2.13, 4.37, 1.83], "largest_move_of_a_slab_atom_but_H_ang": 0.15, "bader_charge_e": 0.0, "atoms'_Hirshfeld_moments_muB": [1.3, 1.3, 0.9, 0.2, 0.0, 0.1], "moment_of_the_cell_muB": 4.0, "highest_filled_and_lowest_empty_level_on_the_mesh_from_the_vacuum_eV": [-3.89, -3.38], "binding_within_the_cluster_lifted_off_and_frozen_eV": 19.09, "binding_of_that_frozen_cluster_to_the_slab_eV": 3.19, "distance_to_its_periodic_image_ang": 9.6, "atoms_from_its_middle_ang": ["Ru -1.24 -1.25 0.17", "Ru -1.42 0.97 0.41", "Ru 1.01 -1.18 0.86", "Ru 0.29 1.33 -1.13", "Ru 0.87 1.03 1.12", "Ru 0.48 -0.91 -1.43"], "nearest_slab_atoms_ang": ["O -0.33 -0.48 -3.41", "O 0.50 2.14 -3.20", "O 1.33 -2.43 -3.23", "H -1.09 -2.60 -2.41", "H -1.93 1.78 -2.37", "H 2.55 0.33 -2.40", "H 2.14 -1.89 -3.29", "H -1.25 -0.15 -3.36", "H 1.25 2.78 -3.23", "O 2.38 0.14 -3.33", "H -3.08 -0.93 -2.35", "H -1.01 3.92 -2.38", "Al 0.88 0.63 -4.23", "O -1.20 -2.93 -3.32", "O -2.07 1.72 -3.33", "Al -0.06 -1.99 -4.55"]}}, "states_in_HSE06+D3(BJ)": {"heaped": {"moment_of_the_cell_muB": 4.0, "highest_filled_and_lowest_empty_level_on_the_mesh_from_the_vacuum_eV": [-3.93, -2.83]}, "clean slab": {"band_edges_from_the_vacuum_on_a_3x3_mesh_through_Gamma_eV": [-6.32, -0.63]}}, "lone_adatom": {"binding_against_the_free_atom_eV": {"r²SCAN+rVV10": 1.01, "PBEsol": 0.92, "rev-vdW-DF2": 0.83, "HSE06+D3(BJ)": 0.88}, "in_r²SCAN+rVV10": {"each_atom's_nearest_in_the_slab_ang": ["O 2.36, O 2.38, H 2.40, H 2.61"], "heights_over_the_clean_slab's_highest_atom_but_H_ang": [2.0], "largest_move_of_a_slab_atom_but_H_ang": 0.12, "bader_charge_e": 0.0, "atoms'_Hirshfeld_moments_muB": [3.7], "moment_of_the_cell_muB": 4.0, "highest_filled_and_lowest_empty_level_on_the_mesh_from_the_vacuum_eV": [-3.62, -2.26]}}, "free_atom's_unpaired_electrons": {"r²SCAN+rVV10": 4.0, "PBEsol": 4.0, "rev-vdW-DF2": 4.0, "HSE06+D3(BJ)": 4.0}, "bulk_metal_cohesive_energy_eV": {"r²SCAN+rVV10": 6.67, "PBEsol": 7.77, "rev-vdW-DF2": 7.16}, "clean_slab_in_r²SCAN+rVV10": {"band_edges_from_the_vacuum_on_a_3x3_mesh_through_Gamma_eV": [-5.57, -0.57]}, "other_runs": "Those of the lone adatom, the clean slab and the other references are in this pair's record of two atoms, and each smaller cluster's in its own.", "notes_on_the_results": {"doubts": ["With 1 Ru a reacted structure lies lower in r²SCAN+rVV10, so the intact ones that the energies use are only metastable.", "The program questioned the state or energy of the heaped cluster of 5 in r²SCAN+rVV10 (unconfirmed_state) and the heaped cluster in HSE06+D3(BJ) (dispersion_reference_change)."]}, "run_times": ["relaxations with a learned potential, and not DFT, 4 runs (160 atoms): 2 to 38 s each on one shared H100.", "search for a cluster's structures on the learned potential PET-MAD-S v1.6.0 (160 atoms): 1,996 s on 8 vCPUs (AMD EPYC).", "search for a cluster's structures on the learned potential PET-OMat-S v1.0.0 (160 atoms): 2,377 s on 8 vCPUs (AMD EPYC).", "r²SCAN+rVV10 points of a first look at a cluster (first steps chosen on PET-MAD-S v1.6.0, corrected to them), in the DFT code, 9 runs (160 atoms): 323 to 1,118 s each on 8 vCPUs (AMD EPYC, Intel Xeon).", "r²SCAN+rVV10 points of a first look at a cluster (first steps chosen on PET-OMat-S v1.0.0, corrected to them), in the DFT code, 4 runs (160 atoms): 326 to 826 s each on 8 vCPUs (AMD EPYC, Intel Xeon).", "r²SCAN+rVV10 points of a first look at a cluster, in the DFT code, 5 runs (160 atoms): 299 to 1,010 s each on 8 vCPUs (AMD EPYC, Intel Xeon).", "r²SCAN+rVV10 points that relax a cluster (first steps chosen on PET-MAD-S v1.6.0, corrected to them), in the DFT code, 2 runs (160 atoms): 199 to 2,058 s each on 8 vCPUs (AMD EPYC, Intel Xeon).", "r²SCAN+rVV10 points that relax a cluster, in the DFT code, 3 runs (160 atoms): 228 to 724 s each on 8 vCPUs (AMD EPYC, Intel Xeon).", "r²SCAN+rVV10 points that relax a cluster, with the search for lower states, in the DFT code (160 atoms): 2,603 s on 16 vCPUs (AMD EPYC).", "r²SCAN+rVV10 points that relax a cluster, with the search for lower states (first steps chosen on PET-MAD-S v1.6.0, corrected to them), in the DFT code (160 atoms): 1,365 s on 16 vCPUs (AMD EPYC).", "PBEsol points that relax a cluster, with the search for lower states, in the DFT code (160 atoms): 566 s on 16 vCPUs (AMD EPYC).", "rev-vdW-DF2 points that relax a cluster, with the search for lower states, in the DFT code (160 atoms): 927 s on 16 vCPUs (Intel Xeon).", "HSE06+D3(BJ) single point of a cluster on its slab, with the search for lower states, in the DFT code (160 atoms): 347 s on one H200.", "r²SCAN+rVV10 single points of a cluster lifted off its slab, with the search for lower states, in the DFT code (6 atoms): 421 s on 8 vCPUs (AMD EPYC)."]}